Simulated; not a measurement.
{"formula": "NbRu3P2", "space_group": "Pmc2_1", "property": "orbital make-up of the electronic states", "method": {"name": "r²SCAN, with Löwdin's projections of the states", "program": "our DFT code", "known_error": "In our tests on 61 crystals, our DFT code and VASP agreed within 0.05 eV on a centre and 1 point on a share nine times in ten, but another choice of orbitals often changes a share by 10 to 60% of itself, and typically moves a centre by 0.1 eV, or by 0.3 for an early metal's d and 0.7 for a metal's p."}, "notes": ["Our DFT code projects the states on free atoms' orbitals, made orthogonal by Löwdin's method, and our own script averages over energy, so counts and shares are approximate.", "A shell's centre is the mean energy of the middle 80% of its filled states, over all its element's atoms, and its marks are the means around their 10% and 90% points. Its count includes its share of the bonds, so a formally empty shell has one too.", "Energies are from the Fermi level, and states are counted down to −12 eV, or −17 for Nb 4d and P 3p. A shell may have gaps between its marks, so its centre is a mean and needn't be a level. Weight in a distant band can pull a mark far out, and the centre too.", "Densities of states are of both spins, and are converged to about 5%, except beside narrow peaks and in dips. Those at the Fermi level are averaged over about 0.1 eV, so beside a steep edge they take in its tail.", "The rest of the states lies in shells that aren't named, such as most elements' outer s, or in no orbital, as between the atoms. Most metals' empty p shells aren't projected on, so their neighbours' counts and shares take in part of that weight."], "structure": {"cell": {"a": 3.808, "b": 6.867, "c": 6.254}, "sites": [["Nb", "2a", 0, 0.0902, 0], ["Ru", "2a", 0, 0.3198, 0.381], ["Ru", "2b", 0.5, 0.1855, 0.671], ["Ru", "2b", 0.5, 0.4074, 0.0629], ["P", "2a", 0, 0.3766, 0.7487], ["P", "2b", 0.5, 0.1377, 0.2944]], "relaxed_in": "r²SCAN", "starting_structure": "a guess, made by putting other elements into another crystal's structure, and relaxing or resizing it with learned potentials"}, "values": {"filled_shells": {"Nb 4d": {"electrons_per_atom": 4.2, "centre_eV": -3.18, "lower_mark_eV": -7.6, "upper_mark_eV": -0.6}, "Ru 4d": {"electrons_per_atom": 7.2, "centre_eV": -3.15, "lower_mark_eV": -6.3, "upper_mark_eV": -1.0}, "P 3p": {"electrons_per_atom": 3.4, "centre_eV": -5.75, "lower_mark_eV": -7.4, "upper_mark_eV": -2.4}}, "states_at_the_fermi_level_per_eV_per_atom": 0.6, "mean_states_per_eV_per_atom_in_ranges_from_the_fermi_level": {"−1.5 to 0 eV": 0.67, "−0.3 to 0 eV": 0.54, "0 to 0.3 eV": 0.71, "0 to 1.5 eV": 0.74}, "shares_at_the_fermi_level_percent": {"Ru 4d": 55, "Nb 4d": 33, "P 3p": 7, "the rest": 5}, "states_at_the_fermi_level_per_eV_per_atom_of_its_element": {"Nb 4d": 1.18, "Ru 4d": 0.66, "P 3p": 0.12}}, "ground_state": {"method": "r²SCAN", "program": "our DFT code", "energy_above_hull_meV_per_atom": 5, "magnetic_order": "none"}, "notes_on_the_results": {"notes": ["Within 1.5 eV of the Fermi level the density of states, per eV and atom and averaged over about 0.1 eV, is highest (1.29) at +1.10 eV. It stays above half of that from +0.93 to +1.48 eV. Within 1.5 eV of the Fermi level it is lowest (0.26) at −0.45 eV."]}, "run_times": {"this_property": ["Our DFT code, r²SCAN single point with density of states (12 atoms, 270 k-points, 1,870-point k-mesh for the density of states): 50 s on 16 vCPUs (AMD EPYC)."]}}